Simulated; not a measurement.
{"reaction": "Ni(EtCp)2 + N2H4 → Ni(NH2NH)(EtCp) + EtCpH", "what": "Protolysis in the gas: the NH2NH of N2H4 takes the place of EtCp on Ni, and that leaves with its H.", "abbreviations": {"EtCpH": "1-ethylcyclopentadiene, C7H10", "EtCp": "ethylcyclopentadienyl, C7H9"}, "about": "One reaction of two uncharged molecules in the gas. The first is a precursor for atomic layer or chemical vapour deposition, a fragment of one or the product of its earlier exchanges, and the other a co-reactant, etchant, by-product or radical that it may meet. Such reactions run where doses overlap, and are only analogues of those on a surface. The reaction was listed by rule, so the same pair may react faster in another way, and its molecules may never have been made. Each is taken as a monomer, though some, such as BH3 and many of Al's, dimerise. Formulas show which atoms are joined, and no multiple bonds.", "method": {"program": "PySCF 2.15.1, in Gaussian basis sets with density fitting. Elements beyond Kr have scalar-relativistic core potentials, and lighter ones no relativity.", "search": "The learned potential OrbMol-v2 searched each molecule's shapes, conformers and spins. It sought the path from random guesses with the bonds half made, and by drawing the free molecules together, and followed each saddle down on both sides. Isomers of one complex are taken to interconvert freely.", "structures": "The lowest few forms of each molecule and the lowest path's saddles were relaxed in ωB97X-D3(BJ), in def2-TZVP with def2-SVP on C and H. So were that path's intermediates, and the reactants' complex and the deepest one where the potential binds them by over 34 kJ/mol, in one whole spin. That functional also gave the harmonic vibrations (by finite differences), the dipoles, the Mayer bond orders and the Hirshfeld charges, whose free atoms are spherical, spin-restricted Hartree–Fock ones.", "energies": "Single points on those structures in def2-TZVPD, with no counterpoise correction. ωB97M-V is the main method, and each molecule has the spin that is lowest in it. Open shells are unrestricted, and so is a singlet saddle, pair's complex or molecule with a partly filled d shell, where ωB97X-D3(BJ) finds that lower. Those states were tested for stability only in that functional, from which the others start. The d⁰ molecules of Cr, Ru and Os were tested too, unless a doubt says otherwise, but are taken as open shells only where all four functionals prefer that by 8 kJ/mol or more, since exact exchange favours it. Other singlet molecules are restricted and untested. r²SCAN has no exact exchange, and usually puts barriers too low. Spin–orbit coupling is left out, but for the levels of free O, OH and halogen atoms, which are from separate first-order PBE0 runs in our DFT code.", "thermal_terms": "Ideal gases at 1 bar, of rigid rotors with unscaled harmonic vibrations, each in one conformer. The entropy of modes under about 100 cm⁻¹ is damped by Grimme's formula. All the methods share these terms.", "rates": "Transition-state theory from the free reactants over each saddle, with Eckart's tunnelling. That is in series with their meeting, as hard spheres 5 Å across, and with the products' parting, by detailed balance with such a meeting (or for a single product, with its falling apart at kT/h). They're forward rates, in the limit of high pressure, with any complex in a steady state. An error of 10 kJ/mol changes one eightfold at 300 °C. The shared entropies' error can be tenfold too, and isn't in the spread."}, "known_errors": ["Against measurements on small molecules, ωB97M-V missed three of our five marks. Its reaction enthalpies are off by 7 kJ/mol on average (8%) in 27 cases with no transition metal, which passed, and by 20 (24%) in 14 with one, which missed. Its 16 rates of abstraction are off threefold on average, which passed. Its 12 other rates are off twentyfold, and their changes between like cases by 106%, which missed. The worst are its only two of transition metals: Ti(NMe2)4 with NH3 is ten million times too slow, for no known reason, and Fe(CO)4 with H2, which changes spin, 20,000 times too fast. Its 20 activation energies are off by 7 kJ/mol (42%), which missed. In that order CCSD(T), which lacks that Ti case, is off by 6%, 16%, elevenfold, eightfold and 21%. Four more cases have no calculated rate. Nearly all the rates are of silanes and germanes, and none is of Mo, W, Ru, Rh or Ir, nor of an exchange between centres, a silylation, an addition to an oxo or a transfer of O.", "In 47 random cases with a rate, most of them small, a separate search from other random starts gave one over ten times higher in 1 (2%), by 300,000 times, and over ten times lower in 2.", "DFT refines only the potential's lowest saddle for a stage, unless that fails. "], "molecules": {"Ni(EtCp)2": {"spin": "triplet", "other_spins_over_it_kJ_mol": {"singlet, as one determinant that mixes spins (⟨S²⟩ is 1.01 in ωB97M-V), so the pure spin's gap can be twice this": {"ωB97M-V": 42.8, "PW6B95-D3(BJ)": 38.4, "PBE0-D3(BJ)": 39.2, "r²SCAN-D4": 33.1}}, "reacting_bonds": ["Ni–C 2.18 Å, order 0.38; summed over that group's 5 donor atoms, 1.85"], "charges_e": ["Ni +0.22"], "dipole_D": 0.49, "symmetry_number": 1}, "N2H4": {"spin": "singlet", "reacting_bonds": ["H–N 1.02 Å, order 0.99"], "dipole_D": 2.04, "symmetry_number": 2}, "Ni(NH2NH)(EtCp)": {"spin": "singlet", "other_spins_over_it_kJ_mol": {"triplet": {"ωB97M-V": 18.4, "PW6B95-D3(BJ)": 17.4, "PBE0-D3(BJ)": 13.9, "r²SCAN-D4": 35.5}}, "reacting_bonds": ["Ni–N 1.85 Å, order 0.82; summed over that group's 2 donor atoms, 1.46"], "charges_e": ["Ni +0.09"], "dipole_D": 3.38, "symmetry_number": 1}, "EtCpH": {"spin": "singlet", "reacting_bonds": ["H–C 1.11 Å, order 0.92"], "dipole_D": 0.76, "symmetry_number": 1}}, "reaction_enthalpy_at_298_K_kJ_mol": {"ωB97M-V": 104.0, "PW6B95-D3(BJ)": 108.7, "PBE0-D3(BJ)": 106.1, "r²SCAN-D4": 83.1, "range": "25.6 kJ/mol, 25% of their mean size", "signs": "agree"}, "of_which_zero_point_kJ_mol": 0.9, "reaction_entropy_at_298_K_J_mol_K": 6.3, "ωB97M-V_reaction_free_energy_at_1_bar_kJ_mol": {"100 °C": 101.4, "200 °C": 100.5, "300 °C": 99.5, "400 °C": 98.5}, "paths": [{"whole_spin": "singlet", "tries": 248, "path": "The lowest found. A lower one may exist.", "stages": [{"saddle_between": "the reactants' complex and the products' complex, by descents on the potential, whose saddle is like this one", "imaginary_mode_cm-1": "912i", "enthalpy_over_the_free_reactants_at_298_K_kJ_mol": {"ωB97M-V": 130.6, "PW6B95-D3(BJ)": 138.4, "PBE0-D3(BJ)": 119.7, "r²SCAN-D4": 79.8, "range": "58.6 kJ/mol, 50% of their mean size", "signs": "agree"}, "of_which_zero_point_kJ_mol": -5.8, "entropy_at_298_K_J_mol_K": -189.3, "parting": ["Ni–C 2.18 Å, order 0.43; summed over that group's 5 donor atoms, 0.89", "H–N 1.51 Å, order 0.20"], "forming": ["Ni–N 1.88 Å, order 0.71", "H–C 1.25 Å, order 0.66"], "charge_on_the_first_reactants_atoms_e": 0.03, "structure_Å": "Ni 0.00 0.00 0.00; C -0.90 -0.79 -3.57; H -0.56 -0.79 -4.62; H -0.25 -1.47 -3.00; H -1.92 -1.20 -3.55; C -0.86 0.63 -2.99; H 0.15 1.06 -3.10; H -1.54 1.28 -3.56; C -1.23 0.69 -1.53; C -2.00 -0.23 -0.79; H -2.40 -1.17 -1.14; C -2.03 0.25 0.56; H -2.50 -0.26 1.40; C -1.44 1.56 0.61; H -1.35 2.19 1.50; C -0.91 1.82 -0.66; H -0.34 2.69 -0.97; C 3.40 -4.41 -0.32; H 2.88 -5.10 0.36; H 4.34 -4.89 -0.65; H 2.77 -4.26 -1.21; C 3.68 -3.08 0.38; H 4.22 -2.40 -0.31; H 4.37 -3.23 1.23; C 2.46 -2.36 0.87; C 1.15 -2.73 0.73; H 0.78 -3.64 0.25; C 0.30 -1.71 1.33; H -0.75 -1.86 1.58; C 1.12 -0.69 1.83; H 0.81 0.11 2.51; C 2.50 -1.00 1.44; H 3.35 -0.63 2.02; N 2.09 1.33 -1.32; H 3.10 1.28 -1.45; H 1.96 1.93 -0.51; N 1.65 0.01 -0.90; H 1.57 -0.52 -1.76; H 2.43 -0.48 0.30"}]}, {"whole_spin": "triplet", "tries": 224, "path": "The lowest found. A lower one may exist.", "stages": [{"saddle_between": "the reactants' complex and the products' complex, by descents on the potential, whose saddle is like this one", "imaginary_mode_cm-1": "573i", "enthalpy_over_the_free_reactants_at_298_K_kJ_mol": {"ωB97M-V": 121.4, "PW6B95-D3(BJ)": 129.2, "PBE0-D3(BJ)": 109.9, "r²SCAN-D4": 104.1, "range": "25.1 kJ/mol, 22% of their mean size", "signs": "agree"}, "of_which_zero_point_kJ_mol": -7.2, "entropy_at_298_K_J_mol_K": -173.9, "parting": ["Ni–C 2.37 Å, order 0.27; summed over that group's 5 donor atoms, 0.57", "H–N 1.58 Å, order 0.20"], "forming": ["Ni–N 1.94 Å, order 0.68", "H–C 1.22 Å, order 0.68"], "charge_on_the_first_reactants_atoms_e": 0.09, "spin_on_them": 1.89, "structure_Å": "Ni 0.00 0.00 0.00; C 3.10 -1.76 1.03; H 3.80 -1.14 0.45; H 3.69 -2.58 1.47; H 2.37 -2.20 0.33; C 2.40 -0.94 2.11; H 1.75 -1.60 2.72; H 3.14 -0.53 2.81; C 1.56 0.19 1.57; C 0.32 0.65 2.12; H -0.21 0.18 2.95; C -0.14 1.75 1.35; H -1.06 2.30 1.50; C 0.83 2.01 0.34; H 0.78 2.79 -0.42; C 1.87 1.05 0.48; H 2.75 0.97 -0.16; C 2.48 -1.69 -2.85; H 2.59 -0.98 -3.69; H 3.21 -2.50 -3.00; H 2.75 -1.16 -1.92; C 1.06 -2.24 -2.78; H 0.82 -2.79 -3.70; H 0.97 -2.96 -1.95; C 0.00 -1.19 -2.57; C -1.44 -1.47 -2.48; H -1.88 -2.31 -3.03; C -2.10 -0.16 -2.39; H -3.18 -0.01 -2.34; C -1.14 0.80 -2.25; H -1.31 1.87 -2.09; C 0.18 0.17 -2.36; H 1.13 0.70 -2.40; N -1.06 -1.61 0.24; H -1.76 -1.53 0.97; H -1.48 -1.73 -1.28; N -0.26 -2.78 0.44; H 0.14 -2.78 1.37; H -0.85 -3.61 0.38"}], "lowest_complexes_found": [{"what": "the reactants' complex", "enthalpy_over_the_free_reactants_at_298_K_kJ_mol": {"ωB97M-V": -14.8, "PW6B95-D3(BJ)": -13.1, "PBE0-D3(BJ)": -14.3, "r²SCAN-D4": -14.6, "range": "1.7 kJ/mol, 12% of their mean size", "signs": "agree"}, "entropy_at_298_K_J_mol_K": -141.7, "parting": ["Ni–C 2.18 Å, order 0.39; summed over that group's 5 donor atoms, 1.94", "H–N 1.01 Å, order 0.97"], "forming": ["Ni–N 3.94 Å, order 0.00", "H–C 2.68 Å, order 0.00"], "charge_on_the_first_reactants_atoms_e": -0.01, "spin_on_them": 2.0}]}], "rates": {"whole_spin": "triplet", "°C": [100, 200, 300, 400], "log10_rate_constant_cm3_per_molecule_and_s": {"ωB97M-V": [-32.4, -28.7, -26.2, -24.5], "PW6B95-D3(BJ)": [-33.5, -29.6, -26.9, -25.1], "PBE0-D3(BJ)": [-30.9, -27.5, -25.2, -23.6], "r²SCAN-D4": [-30.0, -26.8, -24.7, -23.1], "range": [3.5, 2.8, 2.2, 2.0]}, "ωB97M-V_log10_chance_per_collision": [-23.1, -19.4, -17.0, -15.2], "ωB97M-V_limited_at_300_°C_by": "a saddle", "ωB97M-V_tunnelling_factor_at_the_highest_saddle": [1.2, 1.1, 1.1, 1.1]}, "doubts": ["Some of these results are doubtful; see the notes after them."], "notes_on_the_results": {"doubts": ["The rate is the triplet path's, which the products in their lowest spins can reach only by a change of spin. That crossing wasn't calculated, and can make it far slower, unless they can first form in that spin at little cost."]}, "run_times": ["search over shapes, conformers and spins, with the learned potential OrbMol-v2 (33 atoms): 515 s on 16 vCPUs (AMD EPYC).", "ωB97X-D3(BJ) relaxations and vibrations, and single points in four functionals, in PySCF, 2 runs (22 to 33 atoms): 4,784 to 8,956 s each on 16 vCPUs (AMD EPYC, Intel Xeon).", "search over shapes, conformers and spins, with the learned potential OrbMol-v2, 3 runs (6 to 22 atoms): 16 to 208 s each on 4 vCPUs (AMD EPYC).", "ωB97X-D3(BJ) relaxations and vibrations, and single points in four functionals, in PySCF, 2 runs (6 to 17 atoms): 35 to 633 s each on 4 vCPUs (AMD EPYC).", "search for a reaction's path, with the learned potential OrbMol-v2, 4 runs (39 atoms): 3,206 to 3,896 s each on 16 vCPUs (AMD EPYC).", "ωB97X-D3(BJ) saddle search and vibrations, and single points in four functionals, in PySCF, 2 runs (39 atoms): 9,011 to 19,322 s each on 16 vCPUs (AMD EPYC).", "ωB97X-D3(BJ) relaxation of a complex, its vibrations, and single points in four functionals, in PySCF (39 atoms): 15,906 s on 16 vCPUs (AMD EPYC)."]}